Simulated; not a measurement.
{"formula": "Fr2Sr2BiSb", "space_group": "P4mm", "property": "band gap", "method": {"name": "HSE06, without phonons or spin–orbit coupling, but for the values that name the coupling", "program": "dft", "known_error": "In our tests on 56 compounds of Tl, Pb or Bi, HSE06 without spin–orbit coupling missed the measured gap by 0.5 eV on average, and was usually too wide."}, "notes": ["The change that spin–orbit coupling makes to the gap is from HSE06 made self-consistent with it.", "In our tests on 16 gaps under 4 eV, HSE06 with the coupling was 0.2 eV narrower than measured on average, and it can be 1 eV narrower in an ionic crystal.", "The remaining notes are on the crystal's structure and ground state.", "Nearly all the compounds of Fr from which the hull is built are copies of like elements' compounds, so a missing competing phase is likelier than usual."], "structure": {"cell": {"a": 5.721, "c": 8.979}, "sites": [["Fr", "1a", 0, 0, 0], ["Fr", "1b", 0.5, 0.5, 0.26], ["Sr", "2c", 0.5, 0, 0.6347], ["Bi", "1a", 0, 0, 0.4354], ["Sb", "1b", 0.5, 0.5, 0.8233]], "relaxed_in": "r²SCAN+rVV10", "starting_structure": "a guess, made by putting other elements into another crystal's structure, with its cell estimated from like compounds, by learned potentials and a fit to DFT's volumes"}, "values": {"band_gap_eV": 1.3, "gap_type": "indirect", "valence_top_at": "M", "conduction_bottom_at": "Γ", "least_direct_gap_eV": 1.42, "least_direct_gap_at": "Γ", "band_gap_with_spin_orbit_eV": 0.97, "gap_type_with_spin_orbit": "direct, or nearly so", "least_direct_gap_with_spin_orbit_eV": 0.97}, "ground_state": {"method": "r²SCAN+rVV10", "program": "dft", "energy_above_hull_meV_per_atom": 1, "band_gap_eV": 1.16, "band_gap_with_spin_orbit_eV": 0.87, "magnetic_order": "none"}, "run_times": {"this_property": ["HSE06 single point with band energies, 2 runs (6 atoms): 7 s (18 k-points, bands at 2 k-points) and 26 s (75 k-points, bands at 5 k-points) on 16 vCPUs.", "HSE06+SOC single point with band energies (6 atoms, 18 k-points, bands at 2 k-points): 12 min on 32 vCPUs (Intel Xeon).", "Together these used 6.4 vCPU-hours."]}}